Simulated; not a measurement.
{"series": "Selective deposition: each precursor on a layer of EtSH [ethanethiol] on bare TiN(100)", "what_changes": "the precursor", "about": "These values are gathered from the members' own records, and the series may have further members that aren't given here. A pair of members is compared in the methods that have both. The methods disagree on it if two put it in opposite orders, each by more than any stated margin, and it's otherwise too close to tell if one is within that margin. Signs are counted likewise. A percentage is null where the mean size is within the margin. Agreement between methods doesn't show that they're right.", "quantities": [{"quantity": "the whole precursor's adsorption energy on the full layer, in eV", "methods_and_checks": ["Plane-wave PAW DFT on slabs in the DFT code. Learned potentials proposed the structures, r²SCAN+rVV10 converged them, and any other method is a single point on those. Energies have no zero-point terms. Each member has the fastest of its searched reactions, by transition-state theory at 250 °C and 10 Pa, so the sort can change along the series. A product can fall back until its by-product leaves, or until a further step uses it up, which is assumed to take a second. An H atom that splits off an arriving molecule on a metal is assumed not to return. The layer is one packing in a small periodic cell, on an ideal slab, and a missing molecule repeats in every cell. A real layer has a range of gaps, and boundaries and dirt, and can spread aside to make room. A co-reactant can also change it, as by hydrolysing a silane's remaining ligands. So these numbers don't say whether a real film grows. No barrier in a layer has been checked against a measurement. Forty cases on layers were searched again, from another seed and with twice the effort. In r²SCAN+rVV10, 76 bound states moved by 0.06 eV on average (5% of the binding), and three were lower by 0.2 to 0.9 eV. 126 reactions' tops moved by 0.15 eV (13% of their mean distance from the gas's level): 12 were lower by 0.2 to 1.3 eV, and 14 higher by 0.2 to 1.0. So the fastest rate at 250 °C moved over a hundredfold on 17 of 75 faces. Both searches share their potentials and their rules for sites, and can miss the same path. These are calculated steps on ideal slabs, and no forecast of whether or where a film grows, even where the methods agree. A rule that we built on such steps called 22 of 50 published cases of selective deposition rightly (44%), where always saying “no selectivity” gets 25."], "members": [{"member": "Mo(CO)₆ [hexacarbonylmolybdenum]", "r²SCAN+rVV10": -0.41, "rev-vdW-DF2": -0.31, "optB88-vdW": -0.52}, {"member": "MoO₂Cl₂ [dichlorodioxomolybdenum]", "r²SCAN+rVV10": -0.29, "rev-vdW-DF2": -0.24, "optB88-vdW": -0.36}, {"member": "Ru(EtCp)₂ [bis(ethylcyclopentadienyl)ruthenium]", "r²SCAN+rVV10": -0.65, "rev-vdW-DF2": -0.54, "optB88-vdW": -0.8}, {"member": "RuO₄ [ruthenium tetroxide]", "note": "It's held by a transfer of charge, with no bond, and so this depends on its coverage.", "r²SCAN+rVV10": -0.72, "rev-vdW-DF2": -0.57, "optB88-vdW": -0.74}]}, {"quantity": "the energy of the fastest reaction's top on the full layer, from the reactants, in eV"}, {"quantity": "the whole precursor's adsorption energy on the layer with one molecule missing, in eV", "methods_and_checks": ["Plane-wave PAW DFT on slabs in the DFT code. Learned potentials proposed the structures, r²SCAN+rVV10 converged them, and any other method is a single point on those. Energies have no zero-point terms. Each member has the fastest of its searched reactions, by transition-state theory at 250 °C and 10 Pa, so the sort can change along the series. A product can fall back until its by-product leaves, or until a further step uses it up, which is assumed to take a second. An H atom that splits off an arriving molecule on a metal is assumed not to return. The layer is one packing in a small periodic cell, on an ideal slab, and a missing molecule repeats in every cell. A real layer has a range of gaps, and boundaries and dirt, and can spread aside to make room. A co-reactant can also change it, as by hydrolysing a silane's remaining ligands. So these numbers don't say whether a real film grows. No barrier in a layer has been checked against a measurement. Forty cases on layers were searched again, from another seed and with twice the effort. In r²SCAN+rVV10, 76 bound states moved by 0.06 eV on average (5% of the binding), and three were lower by 0.2 to 0.9 eV. 126 reactions' tops moved by 0.15 eV (13% of their mean distance from the gas's level): 12 were lower by 0.2 to 1.3 eV, and 14 higher by 0.2 to 1.0. So the fastest rate at 250 °C moved over a hundredfold on 17 of 75 faces. Both searches share their potentials and their rules for sites, and can miss the same path. These are calculated steps on ideal slabs, and no forecast of whether or where a film grows, even where the methods agree. A rule that we built on such steps called 22 of 50 published cases of selective deposition rightly (44%), where always saying “no selectivity” gets 25."], "members": [{"member": "Mo(CO)₆ [hexacarbonylmolybdenum]", "r²SCAN+rVV10": -0.72, "rev-vdW-DF2": -0.41, "optB88-vdW": -0.76}, {"member": "MoO₂Cl₂ [dichlorodioxomolybdenum]", "r²SCAN+rVV10": -3.15, "rev-vdW-DF2": -2.45, "optB88-vdW": -2.75}, {"member": "Ru(EtCp)₂ [bis(ethylcyclopentadienyl)ruthenium]", "r²SCAN+rVV10": -0.97, "rev-vdW-DF2": -0.85, "optB88-vdW": -1.17}, {"member": "RuO₄ [ruthenium tetroxide]", "r²SCAN+rVV10": -6.78, "rev-vdW-DF2": -5.64, "optB88-vdW": -6.02}]}, {"quantity": "the energy of the fastest reaction's top on the layer with one molecule missing, from the reactants, in eV"}]}